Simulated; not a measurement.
{"formula": "FrLiMnSe2", "space_group": "I-4m2", "property": "orbital make-up of the electronic states", "method": {"name": "r²SCAN+rVV10, with Löwdin's projections of the states", "program": "our DFT code", "known_error": "In our tests on 61 crystals, our DFT code and VASP agreed within 0.05 eV on a centre and 1 point on a share nine times in ten, but another choice of orbitals often changes a share by 10 to 60% of itself, and typically moves a centre by 0.1 eV, or by 0.3 for an early metal's d and 0.7 for a metal's p."}, "notes": ["Our DFT code projects the states on free atoms' orbitals, made orthogonal by Löwdin's method, and our own script averages over energy, so counts and shares are approximate.", "A shell's centre is the mean energy of the middle 80% of its filled states, over all its element's atoms, and its marks are the means around their 10% and 90% points. Its count includes its share of the bonds, so a formally empty shell has one too.", "Energies are from the valence-band top, and states are counted down to −12 eV, or −17 for Se 4p. A shell may have gaps between its marks, so its centre is a mean and needn't be a level. Weight in a distant band can pull a mark far out, and the centre too.", "The shares of the highest filled and the lowest empty state are means over any states that are degenerate with them. Those within 0.3 eV can differ, since a flatter band nearby can outweigh that state.", "The rest of the states lies in shells that aren't named, such as most elements' outer s, or in no orbital, as between the atoms. At the lowest empty state it is so large that the named shells are a poor description. Most metals' empty p shells aren't projected on, so their neighbours' counts and shares take in part of that weight.", "These states are calculated without spin–orbit coupling, which would split Se 4p.", "The remaining notes are on the crystal's structure and ground state.", "Nearly all the compounds of Fr from which the hull is built are copies of like elements' compounds, so a missing competing phase is likelier than usual.", "Without a U, the gap in r²SCAN+rVV10 of a compound with moments on an open d shell can be several times too narrow.", "r²SCAN+rVV10 can choose the wrong magnetic order, or give one to a crystal that really has none."], "structure": {"cell": {"a": 4.291, "c": 14.673}, "sites": [["Fr", "2a", 0, 0, 0], ["Li", "2c", 0, 0.5, 0.25], ["Mn", "2d", 0, 0.5, 0.75], ["Se", "4e", 0, 0, 0.344]], "relaxed_in": "r²SCAN+rVV10", "starting_structure": "a guess, made by putting other elements into another crystal's structure, with its cell estimated from like compounds, by learned potentials and a fit to DFT's volumes"}, "values": {"filled_shells": {"Mn 3d": {"electrons_per_atom": 5.4, "centre_eV": -2.44, "lower_mark_eV": -3.3, "upper_mark_eV": -0.6}, "Se 4p": {"electrons_per_atom": 5.2, "centre_eV": -1.98, "lower_mark_eV": -3.5, "upper_mark_eV": -0.5}}, "shares_within_0.3_eV_of_the_valence_band_top_percent": {"Se 4p": 69, "Mn 3d": 27, "the rest": 4}, "shares_within_0.3_eV_of_the_conduction_band_bottom_percent": {"Mn 3d": 64, "Se 4p": 2, "the rest": 34}, "shares_of_the_highest_filled_state_percent": {"Se 4p": 74, "Mn 3d": 23, "the rest": 2}, "shares_of_the_lowest_empty_state_percent": {"Mn 3d": 48, "Se 4p": 1, "the rest": 50}}, "ground_state": {"method": "r²SCAN+rVV10", "program": "our DFT code", "energy_above_hull_meV_per_atom": 0, "magnetic_order": "antiferromagnetic"}, "run_times": {"this_property": ["Our DFT code, r²SCAN+rVV10 single point with density of states (10 atoms, 100 k-points, 900-point k-mesh for the density of states, spin-polarised): 74 s on 16 vCPUs (Intel Xeon)."]}}